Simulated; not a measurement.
{"formula": "BaMnC", "space_group": "P4/nmm", "property": "magnetocrystalline anisotropy and orbital moments", "method": {"name": "r²SCAN with spin–orbit coupling, in the projected form, by second variation, summed by tetrahedra", "program": "dft", "known_error": "On 20 ferromagnetic metals in our tests, given their measured structures and orders, it had the measured easy direction for 16 and the anisotropy constant within a factor of two for 10, but another order can reverse its sign. r²SCAN has no unique form for spins that can tilt. On 60 random magnets with small cells, in the DFT code but with smearing, older PAW data and coarser k-meshes, the spin–orbit part in its multicollinear form, which we trust less, differed from the projected form's by a median of 21%, and had the other sign for 6. In the projected form, second variation came within 10% of self-consistent runs for 56 of the 58 of those that had both."}, "notes": ["The anisotropy is for 0 K, and includes the dipolar energy. We haven't tested the orbital moments against measurements.", "The remaining notes are on the crystal's structure and ground state.", "r²SCAN+rVV10 can give a metal moments that are too large, or that the real one lacks, and can choose the wrong order."], "values": {"anisotropy_constant_MJ_per_m3": 2.18, "anisotropy_energy_meV_per_magnetic_atom": 0.83, "easy_axis": "c", "direction_is_clear_of_the_k_point_error": true, "orbital_moments_μB": {"spins along c": {"Ba": 0.001, "Mn": 0.02}, "spins along a": {"Ba": 0.002, "Mn": 0.011}}}, "structure": {"origin_choice": 2, "cell": {"a": 3.54, "c": 9.76}, "sites": [["Ba", "2c", 0.25, 0.25, 0.2893], ["Mn", "2a", 0.75, 0.25, 0], ["C", "2c", 0.25, 0.25, 0.9028]], "relaxed_in": "r²SCAN+rVV10", "starting_structure": "a guess, made by putting other elements into a known structure and scaling its cell"}, "ground_state": {"method": "r²SCAN+rVV10", "program": "dft", "energy_above_hull_meV_per_atom": 50, "magnetic_order": "antiferromagnetic"}, "notes_on_the_results": {"notes": ["In the calculated order, spins are parallel out to 9.02 Å, and opposed in all of the Mn–Mn pairs at 9.76 Å and in none at 10.01 Å. The real crystal's pattern can be another.", "Spin–orbit coupling is added to the collinear state by second variation. In r²SCAN the spin moments within atomic spheres are Ba ±0.09, Mn ±2.00, C ±0.19 μB.", "The easy axis is c. Spins at right angles to it, along a, cost 0.83 meV per magnetic atom more, so K = 2.18 MJ/m³.", "In meV per magnetic atom, the energy along a less that along c is made of +0.93 from spin–orbit coupling in second variation with smearing, +0.00 from removing the smearing and −0.10 from the dipolar fields between the atoms (without a sample's shape). Half the change in each element's spin–orbit energy is Ba +0.30, Mn +0.61, C +0.00. That splits what two elements cause together equally between them, and would add up to the first part if second order were exact.", "Orbital moments are means over a site's atoms, projected on orthogonalised (Löwdin) atomic orbitals, in second variation, and positive where parallel to the atom's spin.", "The dipolar part is summed over the spin density of the run without spin–orbit coupling. It leaves out each atom's field on itself, taking an atom to be all the points that lie nearest to it. With touching spheres as the atoms, it would be −0.09 meV per magnetic atom, in place of −0.10.", "In its projected form, r²SCAN sees the spin density only along the direction that is being tested, so a tilt of the spins away from that direction has no exchange field.", "The finest k-mesh has 1,296 points. The directions' energies are summed on it by tetrahedra, which have no smearing but converge more slowly with the k-mesh. The density, the spin and orbital moments and the elements' shares have a Gaussian smearing of 0.1 eV. The PAW data and the cutoff, of 528 eV, are the defaults of the DFT code."]}, "run_times": {"this_property": ["r²SCAN single point (12 atoms, 162 k-points, spin-polarised): 33 s on 4 vCPUs (Intel Xeon).", "NumPy and SciPy, dipolar sum over the spin density: 7 s on 4 vCPUs (Intel Xeon).", "r²SCAN single point with force-theorem magnetic anisotropy, continued from the converged state, 2 runs (12 atoms, 162 k-points, spin-polarised): 76 s and 4.5 min (1,296-point k-mesh for the non-self-consistent bands) on 4 vCPUs (Intel Xeon).", "Together these used 26 vCPU-minutes."]}}